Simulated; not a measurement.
{"formula": "K3CuO3", "space_group": "P-1", "property": "orbital make-up of the electronic states", "method": {"name": "r²SCAN, with Löwdin's projections of the states", "program": "our DFT code", "known_error": "In our tests on 61 crystals, our DFT code and VASP agreed within 0.05 eV on a centre and 1 point on a share nine times in ten, but another choice of orbitals often changes a share by 10 to 60% of itself, and typically moves a centre by 0.1 eV, or by 0.3 for an early metal's d and 0.7 for a metal's p."}, "notes": ["Our DFT code projects the states on free atoms' orbitals, made orthogonal by Löwdin's method, and our own script averages over energy, so counts and shares are approximate.", "A shell's centre is the mean energy of the middle 80% of its filled states, over all its element's atoms, and its marks are the means around their 10% and 90% points. Its count includes its share of the bonds, so a formally empty shell has one too.", "What a shell has below the lowest energy that is counted, as in the 2s bands of N, O and F, is left out, so its count can be short.", "Energies are from the valence-band top, and states are counted down to −12 eV, or −17 for K 3p. A shell may have gaps between its marks, so its centre is a mean and needn't be a level. Weight in a distant band can pull a mark far out, and the centre too.", "The shares of the highest filled and the lowest empty state are means over any states that are degenerate with them. Those within 0.3 eV can differ, since a flatter band nearby can outweigh that state.", "The rest of the states lies in shells that aren't named, such as most elements' outer s, or in no orbital, as between the atoms. Most metals' empty p shells aren't projected on, so their neighbours' counts and shares take in part of that weight.", "The remaining notes are on the crystal's structure and ground state.", "In our tests on oxides and fluorides of Cu or Ag that is beyond divalent, the gap in r²SCAN was typically 45 to 65% narrower than HSE06's, which may itself be too wide."], "values": {"filled_shells": {"K 3p": {"electrons_per_atom": 5.9, "centre_eV": -12.97, "lower_mark_eV": -13.5, "upper_mark_eV": -12.6}, "Cu 3d": {"electrons_per_atom": 9.0, "centre_eV": -2.99, "lower_mark_eV": -4.7, "upper_mark_eV": -0.8}, "O 2p": {"electrons_per_atom": 5.1, "centre_eV": -1.6, "lower_mark_eV": -4.3, "upper_mark_eV": -0.2}}, "shares_within_0.3_eV_of_the_valence_band_top_percent": {"O 2p": 81, "Cu 3d": 14, "the rest": 4}, "shares_within_0.3_eV_of_the_conduction_band_bottom_percent": {"O 2p": 57, "Cu 3d": 35, "the rest": 7}, "shares_of_the_highest_filled_state_percent": {"O 2p": 96, "Cu 3d": 1, "the rest": 3}, "shares_of_the_lowest_empty_state_percent": {"O 2p": 56, "Cu 3d": 35, "the rest": 9}}, "structure": {"cell": {"a": 6.005, "b": 6.676, "c": 6.581, "alpha": 79.61, "beta": 66.51, "gamma": 89.03}, "sites": [["K", "2i", 0.1995, 0.1559, 0.4693], ["K", "2i", 0.1947, 0.5579, 0.0944], ["K", "2i", 0.2626, 0.0817, 0.9481], ["Cu", "2i", 0.3372, 0.6608, 0.5137], ["O", "2i", 0.1291, 0.7808, 0.7429], ["O", "2i", 0.274, 0.8307, 0.2959], ["O", "2i", 0.4391, 0.4716, 0.7018]], "relaxed_in": "r²SCAN", "starting_structure": "a guess, made by putting other elements into another crystal's structure, and relaxing or resizing it with learned potentials"}, "ground_state": {"method": "r²SCAN", "program": "our DFT code", "energy_above_hull_meV_per_atom": 0, "magnetic_order": "none"}, "notes_on_the_results": {"notes": ["The highest energy at which K 3p holds most of the states is −12.43 eV, and the next band begins 7.40 eV above that."]}, "run_times": {"this_property": ["Our DFT code, r²SCAN single point with density of states (14 atoms, 100 k-points, 900-point k-mesh for the density of states): 1.9 min on 16 vCPUs (Intel Xeon)."]}}